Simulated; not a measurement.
{"series": "Reactions of MoOCl3 in the gas: exchange at Mo–Cl", "what_changes": "the other molecule", "about": "These values are gathered from the members' own records, and the series may have further members that aren't given here. A pair of members is compared in the methods that have both. The methods disagree on it if two put it in opposite orders, each by more than any stated margin, and it's otherwise too close to tell if one is within that margin. Signs are counted likewise. A percentage is null where the mean size is within the margin. Agreement between methods doesn't show that they're right.", "quantities": [{"quantity": "the reaction's enthalpy at 298 K, in kJ/mol", "methods_and_checks": ["Single points in def2-TZVPD in PySCF, on ωB97X-D3(BJ) structures (or in a few cases ωB97X-V's) that the learned potential OrbMol-v2 proposed, with harmonic thermal terms. Each is one reaction of free molecules in the gas, which was listed by rule, and the pair may react faster in another way. Against measurements on small molecules, ωB97M-V missed three of our five marks. Its reaction enthalpies are off by 7 kJ/mol on average (8%) in 27 cases with no transition metal, which passed, and by 20 (24%) in 14 with one, which missed. Its 16 rates of abstraction are off threefold on average, which passed. Its 12 other rates are off twentyfold, and their changes between like cases by 106%, which missed. The worst are its only two of transition metals: Ti(NMe2)4 with NH3 is ten million times too slow, for no known reason, and Fe(CO)4 with H2, which changes spin, 20,000 times too fast. Its 20 activation energies are off by 7 kJ/mol (42%), which missed. In that order CCSD(T), which lacks that Ti case, is off by 6%, 16%, elevenfold, eightfold and 21%. Four more cases have no calculated rate. Nearly all the rates are of silanes and germanes, and none is of Mo, W, Ru, Rh or Ir, nor of an exchange between centres, a silylation, an addition to an oxo or a transfer of O."], "members": [{"member": "MoOCl3 + (CH3)2NNH2 → MoO(CH3N(CH3)NH)Cl2 + HCl", "note": "Its own record has doubts.", "ωB97M-V": -53.4, "PW6B95-D3(BJ)": -45.7, "PBE0-D3(BJ)": -48.3, "r²SCAN-D4": -43.9}, {"member": "MoOCl3 + (CH3)3CNH2 → MoO((CH3)3CNH)Cl2 + HCl", "note": "Its own record has doubts.", "ωB97M-V": 0.5, "PW6B95-D3(BJ)": 3.3, "PBE0-D3(BJ)": 1.6, "r²SCAN-D4": 6.6}, {"member": "MoOCl3 + Al(C2H5)3 → MoO(C2H5)Cl2 + Al(C2H5)2Cl", "ωB97M-V": -100.6, "PW6B95-D3(BJ)": -96.4, "PBE0-D3(BJ)": -97.2, "r²SCAN-D4": -94.4}, {"member": "MoOCl3 + Al(CH3)3 → MoO(CH3)Cl2 + Al(CH3)2Cl", "ωB97M-V": -81.8, "PW6B95-D3(BJ)": -76.0, "PBE0-D3(BJ)": -77.1, "r²SCAN-D4": -73.7}, {"member": "MoOCl3 + Al(N(CH3)2)3 → MoO(N(CH3)2)Cl2 + Al(N(CH3)2)2Cl", "note": "Its own record has doubts.", "ωB97M-V": -86.2, "PW6B95-D3(BJ)": -83.8, "PBE0-D3(BJ)": -88.4, "r²SCAN-D4": -85.5}, {"member": "MoOCl3 + AlH(CH3)2 → MoH(O)Cl2 + Al(CH3)2Cl", "ωB97M-V": -91.6, "PW6B95-D3(BJ)": -81.2, "PBE0-D3(BJ)": -82.4, "r²SCAN-D4": -77.8}, {"member": "MoOCl3 + AlH3 → MoH(O)Cl2 + AlH2Cl", "note": "Its own record has doubts.", "ωB97M-V": -82.2, "PW6B95-D3(BJ)": -72.2, "PBE0-D3(BJ)": -72.9, "r²SCAN-D4": -68.8}, {"member": "MoOCl3 + AlI3 → MoOCl2I + AlClI2", "ωB97M-V": -19.8, "PW6B95-D3(BJ)": -21.4, "PBE0-D3(BJ)": -18.9, "r²SCAN-D4": -20.5}, {"member": "MoOCl3 + BH3 → MoH(O)Cl2 + BH2Cl", "note": "Its own record has doubts.", "ωB97M-V": -18.0, "PW6B95-D3(BJ)": -10.5, "PBE0-D3(BJ)": -12.6, "r²SCAN-D4": -4.8}, {"member": "MoOCl3 + CH3CH(CH3)OH → MoO(CH3CH(CH3)O)Cl2 + HCl", "note": "Its own record has doubts.", "ωB97M-V": -13.4, "PW6B95-D3(BJ)": -9.7, "PBE0-D3(BJ)": -8.0, "r²SCAN-D4": -10.4}, {"member": "MoOCl3 + CH3OH → MoO(CH3O)Cl2 + HCl", "ωB97M-V": -4.8, "PW6B95-D3(BJ)": 1.1, "PBE0-D3(BJ)": 1.0, "r²SCAN-D4": -3.7}, {"member": "MoOCl3 + H2O2 → MoO(OOH)Cl2 + HCl", "note": "Its own record has doubts.", "ωB97M-V": -19.4, "PW6B95-D3(BJ)": -12.1, "PBE0-D3(BJ)": -10.2, "r²SCAN-D4": -21.4}, {"member": "MoOCl3 + HCOOH → MoO(HCOO)Cl2 + HCl", "note": "Its own record has doubts.", "ωB97M-V": -26.8, "PW6B95-D3(BJ)": -17.7, "PBE0-D3(BJ)": -15.2, "r²SCAN-D4": -20.4}, {"member": "MoOCl3 + HI → MoOCl2I + HCl", "ωB97M-V": -7.7, "PW6B95-D3(BJ)": -13.4, "PBE0-D3(BJ)": -13.3, "r²SCAN-D4": -8.6}, {"member": "MoOCl3 + HN(CH3)2 → MoO(N(CH3)2)Cl2 + HCl", "note": "Its own record has doubts.", "ωB97M-V": -5.5, "PW6B95-D3(BJ)": -1.7, "PBE0-D3(BJ)": -4.7, "r²SCAN-D4": -3.0}, {"member": "MoOCl3 + N2H4 → MoO(NH2NH)Cl2 + HCl", "note": "Its own record has doubts.", "ωB97M-V": -33.9, "PW6B95-D3(BJ)": -26.0, "PBE0-D3(BJ)": -28.9, "r²SCAN-D4": -26.7}, {"member": "MoOCl3 + Si2Cl6 → MoO(SiCl3)Cl2 + SiCl4", "ωB97M-V": -40.1, "PW6B95-D3(BJ)": -29.6, "PBE0-D3(BJ)": -26.6, "r²SCAN-D4": -21.3}, {"member": "MoOCl3 + Si2H6 → MoH(O)Cl2 + SiH3SiH2Cl", "ωB97M-V": -4.9, "PW6B95-D3(BJ)": 5.9, "PBE0-D3(BJ)": 4.6, "r²SCAN-D4": 12.7}, {"member": "MoOCl3 + Si2H6 → MoO(SiH3)Cl2 + SiH3Cl", "ωB97M-V": -37.7, "PW6B95-D3(BJ)": -26.5, "PBE0-D3(BJ)": -23.0, "r²SCAN-D4": -14.9}, {"member": "MoOCl3 + SiH(CH3)3 → MoH(O)Cl2 + SiCl(CH3)3", "ωB97M-V": -35.0, "PW6B95-D3(BJ)": -22.3, "PBE0-D3(BJ)": -24.9, "r²SCAN-D4": -17.9}, {"member": "MoOCl3 + SiH2Cl2 → MoH(O)Cl2 + SiHCl3", "ωB97M-V": -14.0, "PW6B95-D3(BJ)": -2.3, "PBE0-D3(BJ)": -4.2, "r²SCAN-D4": 2.1}, {"member": "MoOCl3 + SiH2Cl2 → MoO(SiHCl2)Cl2 + HCl", "ωB97M-V": 55.0, "PW6B95-D3(BJ)": 58.1, "PBE0-D3(BJ)": 52.9, "r²SCAN-D4": 68.2}, {"member": "MoOCl3 + SiH2I2 → MoOCl2I + SiH2ClI", "ωB97M-V": -23.3, "PW6B95-D3(BJ)": -25.4, "PBE0-D3(BJ)": -22.4, "r²SCAN-D4": -22.7}, {"member": "MoOCl3 + SiH3N(CH3)2 → MoO(N(CH3)2)Cl2 + SiH3Cl", "note": "Its own record has doubts.", "ωB97M-V": -45.1, "PW6B95-D3(BJ)": -43.9, "PBE0-D3(BJ)": -46.8, "r²SCAN-D4": -45.3}, {"member": "MoOCl3 + SiH4 → MoO(SiH3)Cl2 + HCl", "ωB97M-V": 55.1, "PW6B95-D3(BJ)": 60.4, "PBE0-D3(BJ)": 54.9, "r²SCAN-D4": 70.6}, {"member": "MoOCl3 + SiHCl3 → MoO(SiCl3)Cl2 + HCl", "ωB97M-V": 55.0, "PW6B95-D3(BJ)": 57.5, "PBE0-D3(BJ)": 52.3, "r²SCAN-D4": 68.0}, {"member": "MoOCl3 + Zn(C2H5)2 → MoO(C2H5)Cl2 + Zn(C2H5)Cl", "note": "Its own record has doubts.", "ωB97M-V": -88.0, "PW6B95-D3(BJ)": -84.2, "PBE0-D3(BJ)": -85.5, "r²SCAN-D4": -79.7}], "agreement": {"margin": 4.0, "all methods": {"on_each_member's_sign": {"agree": 22, "disagree": 1, "too_close_to_tell": 4}, "on_each_pair's_order": {"agree": 292, "disagree": 13, "too_close_to_tell": 46}}, "PW6B95-D3(BJ) against ωB97M-V": {"on_each_member's_sign": {"agree": 22, "disagree": 1, "too_close_to_tell": 4}, "on_each_pair's_order": {"agree": 308, "disagree": 1, "too_close_to_tell": 42}, "mean_difference": 5.63, "mean_absolute_difference_as_percent_of_the_mean_size": 15.5, "mean_absolute_difference_in_changes_between_members_as_percent_of_their_mean_size": 10.9}, "PBE0-D3(BJ) against ωB97M-V": {"on_each_member's_sign": {"agree": 24, "disagree": 1, "too_close_to_tell": 2}, "on_each_pair's_order": {"agree": 308, "disagree": 3, "too_close_to_tell": 40}, "mean_difference": 4.57, "mean_absolute_difference_as_percent_of_the_mean_size": 13.9, "mean_absolute_difference_in_changes_between_members_as_percent_of_their_mean_size": 13.0}, "r²SCAN-D4 against ωB97M-V": {"on_each_member's_sign": {"agree": 22, "disagree": 1, "too_close_to_tell": 4}, "on_each_pair's_order": {"agree": 298, "disagree": 12, "too_close_to_tell": 41}, "mean_difference": 8.53, "mean_absolute_difference_as_percent_of_the_mean_size": 21.7, "mean_absolute_difference_in_changes_between_members_as_percent_of_their_mean_size": 17.3}}}, {"quantity": "the enthalpy of the fastest path's highest saddle over the free reactants at 298 K, in kJ/mol", "methods_and_checks": ["Single points in def2-TZVPD in PySCF, on ωB97X-D3(BJ) structures (or in a few cases ωB97X-V's) that the learned potential OrbMol-v2 proposed, with harmonic thermal terms. Each is one reaction of free molecules in the gas, which was listed by rule, and the pair may react faster in another way. Against measurements on small molecules, ωB97M-V missed three of our five marks. Its reaction enthalpies are off by 7 kJ/mol on average (8%) in 27 cases with no transition metal, which passed, and by 20 (24%) in 14 with one, which missed. Its 16 rates of abstraction are off threefold on average, which passed. Its 12 other rates are off twentyfold, and their changes between like cases by 106%, which missed. The worst are its only two of transition metals: Ti(NMe2)4 with NH3 is ten million times too slow, for no known reason, and Fe(CO)4 with H2, which changes spin, 20,000 times too fast. Its 20 activation energies are off by 7 kJ/mol (42%), which missed. In that order CCSD(T), which lacks that Ti case, is off by 6%, 16%, elevenfold, eightfold and 21%. Four more cases have no calculated rate. Nearly all the rates are of silanes and germanes, and none is of Mo, W, Ru, Rh or Ir, nor of an exchange between centres, a silylation, an addition to an oxo or a transfer of O."], "members": [{"member": "MoOCl3 + (CH3)2NNH2 → MoO(CH3N(CH3)NH)Cl2 + HCl", "note": "Its own record has doubts.", "ωB97M-V": -26.8, "PW6B95-D3(BJ)": -22.4, "PBE0-D3(BJ)": -33.6, "r²SCAN-D4": -32.2}, {"member": "MoOCl3 + (CH3)3CNH2 → MoO((CH3)3CNH)Cl2 + HCl", "note": "Its own record has doubts.", "ωB97M-V": 17.3, "PW6B95-D3(BJ)": 18.9, "PBE0-D3(BJ)": 10.7, "r²SCAN-D4": 13.1}, {"member": "MoOCl3 + BH3 → MoH(O)Cl2 + BH2Cl", "note": "Its own record has doubts.", "ωB97M-V": -64.6, "PW6B95-D3(BJ)": -73.7, "PBE0-D3(BJ)": -83.8, "r²SCAN-D4": -76.3}, {"member": "MoOCl3 + CH3CH(CH3)OH → MoO(CH3CH(CH3)O)Cl2 + HCl", "note": "Its own record has doubts.", "ωB97M-V": -26.6, "PW6B95-D3(BJ)": -20.5, "PBE0-D3(BJ)": -26.1, "r²SCAN-D4": -30.2}, {"member": "MoOCl3 + H2O2 → MoO(OOH)Cl2 + HCl", "note": "Its own record has doubts.", "ωB97M-V": -9.8, "PW6B95-D3(BJ)": -2.8, "PBE0-D3(BJ)": -6.2, "r²SCAN-D4": -21.5}, {"member": "MoOCl3 + HCOOH → MoO(HCOO)Cl2 + HCl", "note": "Its own record has doubts.", "ωB97M-V": -13.0, "PW6B95-D3(BJ)": -5.0, "PBE0-D3(BJ)": -8.3, "r²SCAN-D4": -15.7}, {"member": "MoOCl3 + HI → MoOCl2I + HCl", "ωB97M-V": -1.7, "PW6B95-D3(BJ)": -9.3, "PBE0-D3(BJ)": -19.1, "r²SCAN-D4": -16.5}, {"member": "MoOCl3 + HN(CH3)2 → MoO(N(CH3)2)Cl2 + HCl", "note": "Its own record has doubts.", "ωB97M-V": 11.8, "PW6B95-D3(BJ)": 15.6, "PBE0-D3(BJ)": 6.3, "r²SCAN-D4": 4.5}, {"member": "MoOCl3 + N2H4 → MoO(NH2NH)Cl2 + HCl", "note": "Its own record has doubts.", "ωB97M-V": -29.7, "PW6B95-D3(BJ)": -23.8, "PBE0-D3(BJ)": -39.8, "r²SCAN-D4": -40.0}, {"member": "MoOCl3 + Si2Cl6 → MoO(SiCl3)Cl2 + SiCl4", "ωB97M-V": 164.9, "PW6B95-D3(BJ)": 143.6, "PBE0-D3(BJ)": 155.5, "r²SCAN-D4": 167.7}, {"member": "MoOCl3 + Si2H6 → MoH(O)Cl2 + SiH3SiH2Cl", "ωB97M-V": 51.0, "PW6B95-D3(BJ)": 49.6, "PBE0-D3(BJ)": 43.5, "r²SCAN-D4": 53.0}, {"member": "MoOCl3 + Si2H6 → MoO(SiH3)Cl2 + SiH3Cl", "ωB97M-V": 81.3, "PW6B95-D3(BJ)": 72.1, "PBE0-D3(BJ)": 74.3, "r²SCAN-D4": 84.9}, {"member": "MoOCl3 + SiH(CH3)3 → MoH(O)Cl2 + SiCl(CH3)3", "ωB97M-V": 15.6, "PW6B95-D3(BJ)": 16.7, "PBE0-D3(BJ)": 9.9, "r²SCAN-D4": 19.6}, {"member": "MoOCl3 + SiH2Cl2 → MoH(O)Cl2 + SiHCl3", "ωB97M-V": 46.1, "PW6B95-D3(BJ)": 41.1, "PBE0-D3(BJ)": 34.5, "r²SCAN-D4": 42.7}, {"member": "MoOCl3 + SiH2Cl2 → MoO(SiHCl2)Cl2 + HCl", "ωB97M-V": 112.9, "PW6B95-D3(BJ)": 105.4, "PBE0-D3(BJ)": 89.8, "r²SCAN-D4": 98.9}, {"member": "MoOCl3 + SiH2I2 → MoOCl2I + SiH2ClI", "ωB97M-V": 23.7, "PW6B95-D3(BJ)": 14.0, "PBE0-D3(BJ)": 12.5, "r²SCAN-D4": 23.2}, {"member": "MoOCl3 + SiH3N(CH3)2 → MoO(N(CH3)2)Cl2 + SiH3Cl", "note": "Its own record has doubts.", "ωB97M-V": -31.1, "PW6B95-D3(BJ)": -28.7, "PBE0-D3(BJ)": -31.5, "r²SCAN-D4": -27.3}, {"member": "MoOCl3 + SiH4 → MoO(SiH3)Cl2 + HCl", "ωB97M-V": 107.2, "PW6B95-D3(BJ)": 102.9, "PBE0-D3(BJ)": 87.1, "r²SCAN-D4": 96.0}, {"member": "MoOCl3 + SiHCl3 → MoO(SiCl3)Cl2 + HCl", "ωB97M-V": 124.4, "PW6B95-D3(BJ)": 115.0, "PBE0-D3(BJ)": 100.2, "r²SCAN-D4": 108.7}, {"member": "MoOCl3 + Zn(C2H5)2 → MoO(C2H5)Cl2 + Zn(C2H5)Cl", "note": "Its own record has doubts.", "ωB97M-V": -18.3, "PW6B95-D3(BJ)": -21.9, "PBE0-D3(BJ)": -18.5, "r²SCAN-D4": -18.4}], "agreement": {"margin": 4.0, "all methods": {"on_each_member's_sign": {"agree": 18, "disagree": 0, "too_close_to_tell": 2}, "on_each_pair's_order": {"agree": 168, "disagree": 5, "too_close_to_tell": 17}}, "PW6B95-D3(BJ) against ωB97M-V": {"on_each_member's_sign": {"agree": 18, "disagree": 0, "too_close_to_tell": 2}, "on_each_pair's_order": {"agree": 173, "disagree": 3, "too_close_to_tell": 14}, "mean_difference": -2.39, "mean_absolute_difference_as_percent_of_the_mean_size": 13.1, "mean_absolute_difference_in_changes_between_members_as_percent_of_their_mean_size": 12.3}, "PBE0-D3(BJ) against ωB97M-V": {"on_each_member's_sign": {"agree": 19, "disagree": 0, "too_close_to_tell": 1}, "on_each_pair's_order": {"agree": 176, "disagree": 2, "too_close_to_tell": 12}, "mean_difference": -8.86, "mean_absolute_difference_as_percent_of_the_mean_size": 19.9, "mean_absolute_difference_in_changes_between_members_as_percent_of_their_mean_size": 14.0}, "r²SCAN-D4 against ωB97M-V": {"on_each_member's_sign": {"agree": 19, "disagree": 0, "too_close_to_tell": 1}, "on_each_pair's_order": {"agree": 175, "disagree": 1, "too_close_to_tell": 14}, "mean_difference": -5.02, "mean_absolute_difference_as_percent_of_the_mean_size": 13.6, "mean_absolute_difference_in_changes_between_members_as_percent_of_their_mean_size": 11.2}}}]}